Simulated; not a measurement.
{"series": "Adsorption of ammonia and the methylamines on Si(100)-(2×1), with one H on each dimer atom, beyond DFT", "what_changes": "the number of methyl groups", "about": "These values are gathered from the members' own records, and the series may have further members that aren't given here. A pair of members is compared in the methods that have both. The methods disagree on it if two put it in opposite orders, each by more than any stated margin, and it's otherwise too close to tell if one is within that margin. Signs are counted likewise. A percentage is null where the mean size is within the margin. Agreement between methods doesn't show that they're right.", "quantities": [{"quantity": "adsorption energy, in eV", "methods_and_checks": ["Plane-wave PAW DFT, with one adsorbate in a periodic slab's cell. A learned potential proposed the poses, r²SCAN+rVV10 relaxed the best, and the other functionals took its lowest structure, which they relaxed again on metals and left as it was elsewhere, so another form may be lower in them. Each value is for the lowest structure found in which the adsorbate stays whole, counted from the clean slab and the free adsorbate, and is negative for binding. A member that reacted in every start, or in effect in its lowest structure, is missing. Reactions weren't searched for and no barrier was calculated, so a member with no remark on a lower product may be only metastable too. Members can also differ in their cell, as each one's coverage shows, and unlike surfaces in their slab's thickness and in how fully they're ended. The methods beyond DFT are single points on r²SCAN+rVV10's structures. The RPA takes the whole slab and PBEsol's orbitals, and rSE adds renormalised single excitations. A CCSD(T)-corrected value is RPA+rSE's on the slab, or failing that r²SCAN+rVV10's, plus CCSD(T)'s difference from it on a capped cluster."], "members": [{"member": "NH3", "note": "0.8 per nm²; no bond to the surface; in r²SCAN+rVV10 its class is unchecked against measurements; in CCSD(T) its class is unchecked against measurements", "CCSD(T)-corrected": -0.25, "RPA+rSE": -0.28, "RPA": -0.18, "r²SCAN+rVV10": -0.26, "rev-vdW-DF2": -0.24, "RPBE-D3": -0.22, "HSE06-D3": -0.27, "ωB97M-V": -0.31}, {"member": "MeNH2", "note": "0.8 per nm²; no bond to the surface; in r²SCAN+rVV10 its class is unchecked against measurements; in CCSD(T) its class is unchecked against measurements", "CCSD(T)-corrected": -0.28, "RPA+rSE": -0.31, "RPA": -0.2, "r²SCAN+rVV10": -0.29, "rev-vdW-DF2": -0.27, "RPBE-D3": -0.26, "HSE06-D3": -0.29, "ωB97M-V": -0.34}, {"member": "HNMe2", "note": "0.8 per nm²; no bond to the surface; in r²SCAN+rVV10 its class is unchecked against measurements; in CCSD(T) its class is unchecked against measurements", "CCSD(T)-corrected": -0.31, "RPA+rSE": -0.33, "RPA": -0.22, "r²SCAN+rVV10": -0.31, "rev-vdW-DF2": -0.3, "RPBE-D3": -0.29, "HSE06-D3": -0.34, "ωB97M-V": -0.37}], "agreement": {"margin": 0.05, "all methods": {"on_each_member's_sign": {"agree": 3, "disagree": 0}, "on_each_pair's_order": {"agree": 0, "disagree": 0, "too_close_to_tell": 3}}, "RPA+rSE against CCSD(T)-corrected": {"on_each_member's_sign": {"agree": 3, "disagree": 0}, "on_each_pair's_order": {"agree": 0, "disagree": 0, "too_close_to_tell": 3}, "mean_difference": -0.0267, "mean_absolute_difference_as_percent_of_the_mean_size": 9.5, "mean_absolute_difference_in_changes_between_members_as_percent_of_their_mean_size": null}, "RPA against CCSD(T)-corrected": {"on_each_member's_sign": {"agree": 3, "disagree": 0}, "on_each_pair's_order": {"agree": 0, "disagree": 0, "too_close_to_tell": 3}, "mean_difference": 0.08, "mean_absolute_difference_as_percent_of_the_mean_size": 28.6, "mean_absolute_difference_in_changes_between_members_as_percent_of_their_mean_size": null}, "r²SCAN+rVV10 against CCSD(T)-corrected": {"on_each_member's_sign": {"agree": 3, "disagree": 0}, "on_each_pair's_order": {"agree": 0, "disagree": 0, "too_close_to_tell": 3}, "mean_difference": -0.00667, "mean_absolute_difference_as_percent_of_the_mean_size": 2.4, "mean_absolute_difference_in_changes_between_members_as_percent_of_their_mean_size": null}, "rev-vdW-DF2 against CCSD(T)-corrected": {"on_each_member's_sign": {"agree": 3, "disagree": 0}, "on_each_pair's_order": {"agree": 1, "disagree": 0, "too_close_to_tell": 2}, "mean_difference": 0.01, "mean_absolute_difference_as_percent_of_the_mean_size": 3.6, "mean_absolute_difference_in_changes_between_members_as_percent_of_their_mean_size": null}, "RPBE-D3 against CCSD(T)-corrected": {"on_each_member's_sign": {"agree": 3, "disagree": 0}, "on_each_pair's_order": {"agree": 1, "disagree": 0, "too_close_to_tell": 2}, "mean_difference": 0.0233, "mean_absolute_difference_as_percent_of_the_mean_size": 8.3, "mean_absolute_difference_in_changes_between_members_as_percent_of_their_mean_size": null}, "HSE06-D3 against CCSD(T)-corrected": {"on_each_member's_sign": {"agree": 3, "disagree": 0}, "on_each_pair's_order": {"agree": 1, "disagree": 0, "too_close_to_tell": 2}, "mean_difference": -0.02, "mean_absolute_difference_as_percent_of_the_mean_size": 7.1, "mean_absolute_difference_in_changes_between_members_as_percent_of_their_mean_size": null}, "ωB97M-V against CCSD(T)-corrected": {"on_each_member's_sign": {"agree": 3, "disagree": 0}, "on_each_pair's_order": {"agree": 1, "disagree": 0, "too_close_to_tell": 2}, "mean_difference": -0.06, "mean_absolute_difference_as_percent_of_the_mean_size": 21.4, "mean_absolute_difference_in_changes_between_members_as_percent_of_their_mean_size": null}}}]}